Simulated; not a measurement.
{"series": "Adsorption of SiH(NMe2)3 on hydroxylated HfO₂", "what_changes": "its form and face", "about": "These values are gathered from the members' own records, and the series may have further members that aren't given here. A pair of members is compared in the methods that have both. The methods disagree on it if two put it in opposite orders, each by more than any stated margin, and it's otherwise too close to tell if one is within that margin. Signs are counted likewise. A percentage is null where the mean size is within the margin. Agreement between methods doesn't show that they're right.", "quantities": [{"quantity": "adsorption energy, in eV", "methods_and_checks": ["Plane-wave PAW DFT, with one adsorbate in a periodic slab's cell. A learned potential proposed the poses, r²SCAN+rVV10 relaxed the best, and the other functionals took its lowest structure, which they relaxed again on metals and left as it was elsewhere, so another form may be lower in them. Each value is for the lowest structure found in which the adsorbate stays whole, counted from the clean slab and the free adsorbate, and is negative for binding. A member that reacted in every start, or in effect in its lowest structure, is missing. Reactions weren't searched for and no barrier was calculated, so a member with no remark on a lower product may be only metastable too. Members can also differ in their cell, as each one's coverage shows, and unlike surfaces in their slab's thickness and in how fully they're ended."], "members": [{"member": "hydroxylated monoclinic HfO₂(-111), with 2.3 terminal OH and 2.3 bridging OH per nm²", "note": "0.8 per nm²; N bonded to the surface's Hf at 2.53 Å, hydrogen-bonded; its class is unchecked against measurements", "r²SCAN+rVV10": -1.37, "rev-vdW-DF2": -1.04, "RPBE-D3": -1.15, "HSE06-D3": -1.45, "ωB97M-V": -1.48}, {"member": "hydroxylated monoclinic HfO₂(001), with 7.6 bridging OH per nm²", "note": "0.9 per nm²; H bonded to the surface's Hf at 2.31 Å, hydrogen-bonded; its class is unchecked against measurements", "r²SCAN+rVV10": -1.11, "rev-vdW-DF2": -0.92, "RPBE-D3": -0.98, "HSE06-D3": -1.22, "ωB97M-V": -1.16}, {"member": "amorphous HfO₂ with 6.7 OH per nm²", "note": "0.8 per nm²; H partly bonded to the surface's Hf at 2.42 Å, hydrogen-bonded; its class is unchecked against measurements", "r²SCAN+rVV10": -1.25, "rev-vdW-DF2": -1.04, "RPBE-D3": -1.24, "HSE06-D3": -1.42, "ωB97M-V": -1.31}], "agreement": {"margin": 0.05, "all methods": {"on_each_member's_sign": {"agree": 3, "disagree": 0}, "on_each_pair's_order": {"agree": 2, "disagree": 1}}, "rev-vdW-DF2 against r²SCAN+rVV10": {"on_each_member's_sign": {"agree": 3, "disagree": 0}, "on_each_pair's_order": {"agree": 2, "disagree": 0, "too_close_to_tell": 1}, "mean_difference": 0.243, "mean_absolute_difference_as_percent_of_the_mean_size": 19.6, "mean_absolute_difference_in_changes_between_members_as_percent_of_their_mean_size": 53.8}, "RPBE-D3 against r²SCAN+rVV10": {"on_each_member's_sign": {"agree": 3, "disagree": 0}, "on_each_pair's_order": {"agree": 2, "disagree": 1}, "mean_difference": 0.12, "mean_absolute_difference_as_percent_of_the_mean_size": 9.7, "mean_absolute_difference_in_changes_between_members_as_percent_of_their_mean_size": 80.8}, "HSE06-D3 against r²SCAN+rVV10": {"on_each_member's_sign": {"agree": 3, "disagree": 0}, "on_each_pair's_order": {"agree": 2, "disagree": 0, "too_close_to_tell": 1}, "mean_difference": -0.12, "mean_absolute_difference_as_percent_of_the_mean_size": 9.7, "mean_absolute_difference_in_changes_between_members_as_percent_of_their_mean_size": 34.6}, "ωB97M-V against r²SCAN+rVV10": {"on_each_member's_sign": {"agree": 3, "disagree": 0}, "on_each_pair's_order": {"agree": 3, "disagree": 0}, "mean_difference": -0.0733, "mean_absolute_difference_as_percent_of_the_mean_size": 5.9, "mean_absolute_difference_in_changes_between_members_as_percent_of_their_mean_size": 23.1}}}]}